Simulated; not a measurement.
{"series": "Adsorption of the hydrides of Si, P, S and Cl on Ge(100)-(2×1), with one Cl on each dimer atom", "what_changes": "the element", "about": "These values are gathered from the members' own records, and the series may have further members that aren't given here. A pair of members is compared in the methods that have both. The methods disagree on it if two put it in opposite orders, each by more than any stated margin, and it's otherwise too close to tell if one is within that margin. Signs are counted likewise. A percentage is null where the mean size is within the margin. Agreement between methods doesn't show that they're right.", "quantities": [{"quantity": "adsorption energy, in eV", "methods_and_checks": ["Plane-wave PAW DFT, with one adsorbate in a periodic slab's cell. A learned potential proposed the poses, r²SCAN+rVV10 relaxed the best, and the other functionals took its lowest structure, which they relaxed again on metals and left as it was elsewhere, so another form may be lower in them. Each value is for the lowest structure found in which the adsorbate stays whole, counted from the clean slab and the free adsorbate, and is negative for binding. A member that reacted in every start, or in effect in its lowest structure, is missing. Reactions weren't searched for and no barrier was calculated, so a member with no remark on a lower product may be only metastable too. Members can also differ in their cell, as each one's coverage shows, and unlike surfaces in their slab's thickness and in how fully they're ended."], "members": [{"member": "SiH4", "note": "0.8 per nm²; no bond to the surface; its class is unchecked against measurements", "r²SCAN+rVV10": -0.13, "rev-vdW-DF2": -0.12, "RPBE-D3": -0.13, "HSE06-D3": -0.18, "ωB97M-V": -0.15}, {"member": "PH3", "note": "0.8 per nm²; no bond to the surface; its class is unchecked against measurements", "r²SCAN+rVV10": -0.15, "rev-vdW-DF2": -0.14, "RPBE-D3": -0.15, "HSE06-D3": -0.19, "ωB97M-V": -0.16}, {"member": "H2S", "note": "0.8 per nm²; no bond to the surface; its class is unchecked against measurements", "r²SCAN+rVV10": -0.18, "rev-vdW-DF2": -0.15, "RPBE-D3": -0.16, "HSE06-D3": -0.19, "ωB97M-V": -0.17}, {"member": "HCl", "note": "0.8 per nm²; no bond to the surface; its class is unchecked against measurements", "r²SCAN+rVV10": -0.16, "rev-vdW-DF2": -0.14, "RPBE-D3": -0.14, "HSE06-D3": -0.16, "ωB97M-V": -0.15}], "agreement": {"margin": 0.05, "all methods": {"on_each_member's_sign": {"agree": 4, "disagree": 0}, "on_each_pair's_order": {"agree": 0, "disagree": 0, "too_close_to_tell": 6}}, "rev-vdW-DF2 against r²SCAN+rVV10": {"on_each_member's_sign": {"agree": 4, "disagree": 0}, "on_each_pair's_order": {"agree": 0, "disagree": 0, "too_close_to_tell": 6}, "mean_difference": 0.0175, "mean_absolute_difference_as_percent_of_the_mean_size": 11.3, "mean_absolute_difference_in_changes_between_members_as_percent_of_their_mean_size": null}, "RPBE-D3 against r²SCAN+rVV10": {"on_each_member's_sign": {"agree": 4, "disagree": 0}, "on_each_pair's_order": {"agree": 0, "disagree": 0, "too_close_to_tell": 6}, "mean_difference": 0.01, "mean_absolute_difference_as_percent_of_the_mean_size": 6.5, "mean_absolute_difference_in_changes_between_members_as_percent_of_their_mean_size": null}, "HSE06-D3 against r²SCAN+rVV10": {"on_each_member's_sign": {"agree": 4, "disagree": 0}, "on_each_pair's_order": {"agree": 0, "disagree": 0, "too_close_to_tell": 6}, "mean_difference": -0.025, "mean_absolute_difference_as_percent_of_the_mean_size": 16.1, "mean_absolute_difference_in_changes_between_members_as_percent_of_their_mean_size": null}, "ωB97M-V against r²SCAN+rVV10": {"on_each_member's_sign": {"agree": 4, "disagree": 0}, "on_each_pair's_order": {"agree": 0, "disagree": 0, "too_close_to_tell": 6}, "mean_difference": -0.0025, "mean_absolute_difference_as_percent_of_the_mean_size": 8.1, "mean_absolute_difference_in_changes_between_members_as_percent_of_their_mean_size": null}}}]}